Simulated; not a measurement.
{"series": "Local modes of Al on a site of La paired with another defect, in hexagonal La₂O₃", "what_changes": "the partner, with the pair's charge", "about": "These values are gathered from the members' own records, and the series may have further members that aren't given here. A pair of members is compared in the methods that have both. The methods disagree on it if two put it in opposite orders, each by more than any stated margin, and it's otherwise too close to tell if one is within that margin. Signs are counted likewise. A percentage is null where the mean size is within the margin. Agreement between methods doesn't show that they're right.", "quantities": [{"quantity": "the harmonic wavenumber of the highest local vibrational mode of the defect's light atoms and their neighbours, in cm⁻¹", "methods_and_checks": ["Plane-wave PAW DFT in VASP, by finite displacements, in cells of 64 to 224 sites. Each method relaxes the defect itself, on one fixed lattice. A mode counts as local only outside the host's phonon bands, so a defect with none may still vibrate faster than one whose mode lies in a gap between them. Another method's value is for the mode that is highest in r²SCAN, though it may not be that method's own highest. It's r²SCAN's value times their ratio, which may be from a smaller cell or fewer k-points. A small v is a vacancy. For modes of heavier atoms, r²SCAN passed a check against 45 measured lines in semiconductors, with none in an oxide. It found no mode for one. Its harmonic values of the rest were 2.0% off on average and 9% at worst, and its changes between defects in one host were 8% off, with the right sign in 269 of the 270 that were over 3%. HSE06 was about 2% off, and PBEsol and RPBE 3 to 4% too low."], "members": [{"member": "Al_La–v_La(-3)", "note": "In r²SCAN it lies 26% above the host's phonon bands. The light atom with the largest share is Al (45%), which is nearest to O at 1.78 Å and O at 1.79 Å.", "r²SCAN": 696.0, "HSE06": 695.0, "PBEsol": 669.0, "RPBE": 674.0}, {"member": "Al_La–v_O(+1)", "note": "In r²SCAN it lies 21% above the host's phonon bands. The light atom with the largest share is Al (43%), which is nearest to O at 1.80 Å and O at 1.80 Å.", "r²SCAN": 668.0, "HSE06": 668.0, "PBEsol": 642.0, "RPBE": 646.0}, {"member": "Al_La–v_O(+2)", "note": "In r²SCAN it lies 20% above the host's phonon bands. The light atom with the largest share is Al (28%), which is nearest to O at 1.80 Å and O at 1.81 Å.", "r²SCAN": 664.0, "PBEsol": 638.0, "RPBE": 642.0}, {"member": "Al_La–v_O(-1)", "note": "In r²SCAN it lies 6% above the host's phonon bands. The light atom with the largest share is Al (29%), which is nearest to O at 1.84 Å and O at 1.85 Å.", "r²SCAN": 587.0, "HSE06": 582.0, "PBEsol": 553.0, "RPBE": 553.0}, {"member": "Al_La–v_O(0)", "note": "In r²SCAN it lies 5% above the host's phonon bands, but so near them that the longest longitudinal optical waves, which the cell lacks, may reach it. The light atom with the largest share is Al (12%), which is nearest to O at 1.85 Å and O at 1.85 Å.", "r²SCAN": 580.0, "HSE06": 579.0, "PBEsol": 547.0, "RPBE": 554.0}, {"member": "Al_La–O_i(-2)", "note": "In r²SCAN it lies 32% above the host's phonon bands. The light atom with the largest share is Al (36%), which is nearest to O at 1.77 Å and O at 1.79 Å.", "r²SCAN": 730.0, "HSE06": 728.0, "PBEsol": 700.0, "RPBE": 708.0}, {"member": "Al_La–F_O(+1)", "note": "In r²SCAN it lies 22% above the host's phonon bands. The light atom with the largest share is Al (43%), which is nearest to O at 1.80 Å and O at 1.80 Å.", "r²SCAN": 672.0, "HSE06": 673.0, "PBEsol": 649.0, "RPBE": 649.0}, {"member": "Al_La–Al_La(0)", "note": "In r²SCAN it lies 32% above the host's phonon bands. The light atom with the largest share is Al (25%), which is nearest to O at 1.77 Å and O at 1.77 Å.", "r²SCAN": 730.0, "HSE06": 731.0, "PBEsol": 700.0, "RPBE": 707.0}, {"member": "Al_La–Si_La(-1)", "note": "In r²SCAN it lies 31% above the host's phonon bands. The light atom with the largest share is Al (35%), which is nearest to O at 1.77 Å and O at 1.79 Å. Its form may be metastable in r²SCAN.", "r²SCAN": 721.0, "HSE06": 723.0, "PBEsol": 691.0, "RPBE": 694.0}, {"member": "Al_La–Ge_La(-1)", "note": "In r²SCAN it lies 30% above the host's phonon bands. The light atom with the largest share is Al (42%), which is nearest to O at 1.77 Å and O at 1.79 Å.", "r²SCAN": 718.0, "HSE06": 716.0, "PBEsol": 689.0, "RPBE": 694.0}, {"member": "Al_La–Ge_La(-3)", "note": "In r²SCAN it lies 35% above the host's phonon bands. The light atom with the largest share is Al (41%), which is nearest to O at 1.75 Å and O at 1.79 Å.", "r²SCAN": 743.0, "PBEsol": 701.0, "RPBE": 712.0}, {"member": "Al_La–Sr_La(-1)", "note": "In r²SCAN it lies 23% above the host's phonon bands. The light atom with the largest share is Al (42%), which is nearest to O at 1.79 Å and O at 1.80 Å.", "r²SCAN": 677.0, "HSE06": 677.0, "PBEsol": 651.0, "RPBE": 656.0}, {"member": "Al_La–Y_La(0)", "note": "In r²SCAN it lies 25% above the host's phonon bands. The light atom with the largest share is Al (44%), which is nearest to O at 1.78 Å and O at 1.80 Å.", "r²SCAN": 692.0, "HSE06": 694.0, "PBEsol": 669.0, "RPBE": 671.0}, {"member": "Al_La–Zr_La(+1)", "note": "In r²SCAN it lies 29% above the host's phonon bands. The light atom with the largest share is Al (30%), which is nearest to O at 1.77 Å and O at 1.80 Å.", "r²SCAN": 711.0, "PBEsol": 689.0, "RPBE": 687.0}, {"member": "Al_La–Zr_La(-1)", "note": "In r²SCAN it lies 32% above the host's phonon bands. The light atom with the largest share is Al (37%), which is nearest to O at 1.77 Å and O at 1.78 Å.", "r²SCAN": 730.0, "HSE06": 729.0, "PBEsol": 693.0, "RPBE": 705.0}, {"member": "Al_La–Hf_La(+1)", "note": "In r²SCAN it lies 27% above the host's phonon bands. The light atom with the largest share is Al (14%), which is nearest to O at 1.78 Å and O at 1.81 Å.", "r²SCAN": 702.0, "PBEsol": 677.0, "RPBE": 677.0}, {"member": "Al_La–Hf_La(-1)", "note": "In r²SCAN it lies 33% above the host's phonon bands. The light atom with the largest share is Al (37%), which is nearest to O at 1.77 Å and O at 1.78 Å.", "r²SCAN": 732.0, "HSE06": 731.0, "PBEsol": 696.0, "RPBE": 707.0}], "agreement": {"margin": 10.0, "all methods": {"on_each_member's_sign": {"agree": 17, "disagree": 0}, "on_each_pair's_order": {"agree": 104, "disagree": 0, "too_close_to_tell": 32}}, "PBEsol against r²SCAN": {"on_each_member's_sign": {"agree": 17, "disagree": 0}, "on_each_pair's_order": {"agree": 104, "disagree": 0, "too_close_to_tell": 32}, "mean_difference": -29.4, "mean_absolute_difference_as_percent_of_the_mean_size": 4.2, "mean_absolute_difference_in_changes_between_members_as_percent_of_their_mean_size": 12.5}, "RPBE against r²SCAN": {"on_each_member's_sign": {"agree": 17, "disagree": 0}, "on_each_pair's_order": {"agree": 110, "disagree": 0, "too_close_to_tell": 26}, "mean_difference": -24.5, "mean_absolute_difference_as_percent_of_the_mean_size": 3.5, "mean_absolute_difference_in_changes_between_members_as_percent_of_their_mean_size": 7.2}, "HSE06 against r²SCAN": {"on_each_member's_sign": {"agree": 13, "disagree": 0}, "on_each_pair's_order": {"agree": 62, "disagree": 0, "too_close_to_tell": 16}, "mean_difference": -0.538, "mean_absolute_difference_as_percent_of_the_mean_size": 0.2, "mean_absolute_difference_in_changes_between_members_as_percent_of_their_mean_size": 3.8}}}]}